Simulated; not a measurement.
{"formula": "BaCaAu", "space_group": "Pbca", "property": "Bader charges", "method": {"name": "r²SCAN, with Bader's analysis of the density", "program": "our DFT code", "known_error": "In our tests on over 100 crystals, our DFT code's and VASP's mean charges of an element differed by 0.01 e in the median, and by about 0.3 e at most, in perchlorates, where our DFT code's match a calculation with all the electrons."}, "notes": ["A Bader charge is not an oxidation state: in a salt it's usually smaller, and in an alloy it also counts how the atoms share the space.", "Our own script averages the atoms' charges, and gives any maximum of the density on a bond between two like atoms of a non-metal or metalloid to those atoms.", "Electrons between the atoms, as in an electride, count as an atom's unless the density has a maximum there.", "The values leave out spin–orbit coupling."], "structure": {"cell": {"a": 7.481, "b": 14.56, "c": 7.975}, "sites": [["Ba", "8c", 0.1768, 0.1956, 0.0977], ["Ca", "8c", 0.0014, 0.5325, 0.7687], ["Au", "8c", 0.2292, 0.588, 0.4635]], "relaxed_in": "r²SCAN", "starting_structure": "a guess, made by putting other elements into another crystal's structure, and relaxing or resizing it with learned potentials"}, "values": {"mean_charges_e": {"Ba": 0.99, "Ca": 1.21, "Au": -2.19}, "mean_basin_volumes_Å3": {"Ba": 36.6, "Ca": 19.5, "Au": 52.5}}, "ground_state": {"method": "r²SCAN", "program": "our DFT code", "energy_above_hull_meV_per_atom": 11, "magnetic_order": "none"}, "run_times": {"this_property": ["Our DFT code, r²SCAN single point with Bader charges (24 atoms, 120 k-points): 40 s on 16 vCPUs (Intel Xeon)."]}}